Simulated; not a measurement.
{"formula": "CaRhP2O7", "space_group": "Imma", "property": "magnetic ground state among collinear orders", "method": {"name": "r²SCAN", "program": "dft", "known_error": "On oxides and halides that come out as metals without a U in our tests, it told rightly whether a magnet has a net moment or is an antiferromagnet in 25 of 44, and gave moments to 32 of 38 that have no magnetic order. Its competing phases and elements may have used any of our builds. Put on one zero, their energies agreed within 0.13 meV per atom in nine of ten, but about one magnetic run in fifty ended in another state."}, "notes": ["The moments are spins alone, and a site's is that within a sphere whose radius is about 0.4 of its atom's shortest bond.", "Without a U, r²SCAN can turn an insulating oxide or halide with moments into a metal.", "r²SCAN can give a metal moments that are too large, or that the real one lacks, and can choose the wrong order."], "caution": "Some of these results are doubtful; see the notes after them.", "structure": {"cell": {"a": 5.565, "b": 13.161, "c": 7.321}, "sites": [["Ca", "4a", 0, 0, 0], ["Rh", "4c", 0.25, 0.25, 0.25], ["P", "8h", 0, 0.1413, 0.5629], ["O", "4e", 0, 0.25, 0.664], ["O", "8h", 0, 0.0588, 0.7006], ["O", "16j", 0.2288, 0.1396, 0.4434]], "relaxed_in": "r²SCAN", "starting_structure": "a guess, made by putting other elements into another crystal's structure, and relaxing or resizing it with learned potentials"}, "values": {"magnetic_order": "ferromagnetic", "kind_of_order_is_decided_in_this_method": false, "net_moment_μB_per_formula_unit": 0.3, "magnetisation_T": 0.026, "site_moments_μB": {"Rh": 0.2}, "spin_polarisation_at_fermi_level_percent": -81}, "ground_state": {"method": "r²SCAN", "program": "dft", "energy_above_hull_meV_per_atom": 5}, "notes_on_the_results": {"notes": ["The polarisation is averaged over about 0.1 eV, and is negative since it favours the minority spin.", "The crystal's relaxation began in space group Pnma with 44 atoms in the primitive cell, and ended within 0.03 Å of the higher symmetry of space group Imma.", "The magnetic order is undecided, since the lowest states are too close to rank with confidence. The values are for one of them.", "This is the lowest state found from 15 collinear starts. With the two compared states relaxed and with the full k-points, the best other state, in which the share of Rh–Rh pairs that are opposed is none at 2.78 Å, none at 7.32 Å and all at 7.53 Å, lies within 0.1 meV per Rh of it. An order that turns over less often, as with two layers up and two down, or unevenly, as with one spin in four, lies closer to parallel spins, at 0.0 meV per Rh with the full k-points, but isn't counted as the best other state.", "The ground state's Fermi level lies about 1.9 eV below a gap of about 0.4 eV, with 2 holes between them for every 22 atoms."]}}